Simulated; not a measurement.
{"material": "Pm-3m HoMg(110) on F-43m AlSb(110)", "family": "metals on semiconductors and insulators", "design": {"substrate": "AlSb", "film": "HoMg", "fit": 1}, "method": "One abrupt interface between two stoichiometric slabs in vacuum, at 0 K, with the film strained to the substrate. Indices are on the axes of each space group's standard setting. Each crystal was relaxed beforehand in r²SCAN+rVV10 in VASP. The learned potential PET-MAD ranked its faces and endings, and with D3 chose the arrangement, and but for magnetic metals and some other magnets set the film's thinning and inner displacements and each slab's far face, which DFT holds as they are. r²SCAN+rVV10 in our DFT code (PAW, 480 eV, dipole correction) relaxed up to 6 Å on each side of the interface, and the same atoms of each slab alone, for up to three pairs of endings. The values are those of the pair with the highest work of separation less the cost of its two cuts, which is the potential's less what the bare slabs gain in DFT. Band edges are those of the unstrained bulk crystals in HSE06, plus any spin–orbit shift from r²SCAN in VASP, lined up by the atoms' potentials in each slab's middle, and followed to the interface along any field there.", "check_against_measurements": {"summary": "The barriers were compared with published measurements on 249 pairs, whatever face was measured and with a pair's two barriers related by its measured gap, and were 0.45 eV off for electrons and 0.53 for holes (root mean square), with the largest misses on wide gaps. Their differences between two substrates under one metal beat predicting none, though for electrons only narrowly without the gaps of over 5 eV, but those between two metals on one substrate didn't: they were 0.44 eV off against 0.38, though 70% of those measured at 0.2 eV or more had the right sign. The works were compared with those of 62 pairs, mostly from liquid drops on ceramics or glass and then raised by 28% (the median by which the solid metals' calculated surface energies exceed their liquids' measured surface tensions), and were 0.76 J/m² too high on average, most of all on nitrides, SiC and diamond, and their differences were worse than predicting none (1.04 against 0.54 J/m²). The dipole is unchecked. Where two metals' barriers were calculated to differ by 0.65 eV or more, the measured difference was typically a third of that, so a ranking of metals is the calculation's, and may not hold in real contacts. The 25 electron barriers that were calculated at 0.6 eV or less, with 1.5 eV or more for holes, were 0.5 eV too low on average. About a fifth of the library was added after this comparison: most of its magnets, ordered alloys and semimetals, every crystal of over 24 atoms, and those with Pr, Nd or a noble gas. Eleven electron barriers with those metals, seven of them Cr's, were then 0.77 eV off, or 0.43 without Cr on BN, which was 2.2 eV too low. Three more were stopped unfinished.", "properties": {"electron barrier": {"bar": "missed, with an error in a change of substrate of 0.63 eV, against a bar of 0.40 and 1.31 for predicting no change", "least_change_taken_as_resolved": "0.65 eV"}, "hole barrier": {"bar": "missed, with an error in a change of substrate of 0.80 eV, against a bar of 0.40 and 1.71 for predicting no change", "least_change_taken_as_resolved": "0.8 eV"}}, "failed": {"a barrier's change between two metals on one substrate": "an error of 0.44 eV, against a bar of 0.40 and 0.38 for predicting no change", "work of separation": "an error in a change of 1.04 J/m², against a bar of 0.45 and 0.54 for predicting no change"}}, "known_limit": "Against measurements of liquid metals on crystals with a gap, this method's works of separation did worse than predicting no change. They are those of ideal, clean faces, and can be many times the measured ones, above all on diamond, SiC and nitrides. Where our DFT code holds a lanthanide's 4f shell in the core, it uses pslibrary's PAW files with an added f projector. That projector was set by agreement with VASP, so a repeat in VASP isn't wholly independent. Our DFT code often warns that a k-mesh, which is shifted off Γ, lacks the crystal's symmetry. For 107 bulk crystals with that warning, the HSE06 gaps were within 0.1 eV of VASP's. Its effect on the slabs is untested.", "warnings": ["The 4f electrons of Ho are held in the core, as for a trivalent atom, by pslibrary's PAW files with an added f projector that was set by agreement with VASP.", "Nothing tests how far the two crystals would react in time, or whether this interface could be grown. Other faces, endings or oxygen contents can give very different values."], "substrate": {"formula": "AlSb", "space_group": "F-43m", "lattice_lengths_A": [6.165, 6.165, 6.165], "face": "(110)", "cells_in_the_ending": 1, "outer_planes_before_relaxing": "AlSb, AlSb at 2.2 Å", "on_the_relaxed_bare_face": "each element's outermost atom lies at a depth of 0.0 Å for Sb and 0.8 Å for Al", "hse06_gap_eV": 1.55, "r2scan_rvv10_gap_without_spin_orbit_coupling_eV": 1.45, "spin_orbit_coupling_included": true, "bare_ionisation_energy_eV": 5.07, "bare_electron_affinity_eV": 3.51}, "film": {"formula": "HoMg", "space_group": "Pm-3m", "lattice_lengths_A": [3.764, 3.764, 3.764], "face": "(110)", "cells_in_the_ending": 1, "outer_planes_before_relaxing": "HoMg, HoMg at 2.7 Å", "on_the_relaxed_bare_face": "each element's outermost atom lies at a depth of 0.0 Å for Mg and 0.4 Å for Ho", "note": "The lattice lengths are the unstrained crystal's, and the bare levels the strained film's.", "bare_work_function_eV": 3.79}, "fit": "4 cells of HoMg(110) on 3 of AlSb(110), with [001] along [1-1-2], in 80.6 Å² and 106 atoms; the film is strained by +0.3% and +0.3% in the plane and −0.1% along its normal", "values": {"electron_barrier_eV": 0.82, "hole_barrier_eV": 0.74, "work_of_separation_J_per_m2": 1.72, "shortest_distance_across_A": 2.79, "interface_dipole_eV": -0.54}, "standard_errors": {}, "definitions": {"electron_barrier_eV": "The substrate's conduction edge less the Fermi level.", "hole_barrier_eV": "The Fermi level less the substrate's valence edge.", "work_of_separation_J_per_m2": "The energy to part the interface into two relaxed slabs, with the film still strained.", "shortest_distance_across_A": "The shortest distance between an atom of the substrate and one of the film.", "interface_dipole_eV": "How far joining raises the film's levels against the substrate's, from where a common vacuum level puts them."}, "search": ["the learned potential PET-MAD, with D3's dispersion, relaxed 32 placings, and has a work of separation of 1.71 J/m² for this one", "AlSb ends, before relaxing and in one cell of its face, in AlSb, AlSb at 2.2 Å", "HoMg ends, before relaxing and in one cell of its face, in HoMg, HoMg at 2.7 Å", "the potential has no spin, and was given Y in place of Ho"], "other_endings": [], "bonding": "shortest distance across 2.79 Å (Mg–Al, the film's atom first); contacts within 1.17 times their covalent radii and 0.7 Å of both atoms' shortest: Mg–Al 2.5 per nm² at 2.79–2.82 Å, Ho–Al 5.0 per nm² at 2.83–3.29 Å, Mg–Sb 5.0 per nm² at 2.94–3.18 Å, Ho–Sb 7.4 per nm² at 2.95–3.47 Å", "structure": {"cell_A": [[4.359, 6.165, 0.0], [-8.719, 6.165, 0.0], [0.0, 0.0, 50.4]], "symbols": "Al Sb Al Sb Al Sb Al Sb Al Sb Al Sb Al Sb Al Sb Al Sb Al Sb Al Sb Al Sb Al Sb Al Sb Al Sb Al Sb Al Sb Al Sb Al Sb Al Sb Al Sb Al Sb Al Sb Al Sb Al Sb Al Sb Al Sb Al Sb Al Sb Al Sb Al Sb Al Sb Al Sb Ho Mg Ho Mg Ho Mg Ho Mg Ho Mg Ho Mg Ho Mg Ho Mg Ho Mg Ho Mg Ho Mg Ho Mg Ho Mg Ho Mg Ho Mg Ho Mg Ho Mg Ho Mg Ho Mg Ho Mg", "substrate_atoms": 66, "positions_from_the_learned_potential_A": [[-4.37, 6.65, 8.43], [-2.18, 7.9, 7.62], [-2.18, 9.22, 9.95], [-4.36, 10.77, 10.08], [-4.36, 6.19, 12.24], [-2.18, 7.74, 12.2], [-2.18, 9.25, 14.4], [-4.36, 10.79, 14.4], [-4.36, 6.17, 16.58], [-2.18, 7.71, 16.58], [-2.18, 9.25, 18.76], [-4.36, 10.79, 18.76], [-4.36, 6.17, 20.94], [-2.18, 7.71, 20.94], [-2.18, 9.25, 23.12], [-4.36, 10.79, 23.12], [-4.41, 6.21, 25.22], [-2.21, 7.68, 25.3], [-2.28, 9.16, 27.51], [-4.36, 10.84, 27.56], [-4.41, 5.6, 29.63], [-2.34, 7.56, 29.69], [-0.01, 0.49, 8.43], [-6.54, 7.9, 7.62], [-6.54, 9.22, 9.95], [0.0, 4.61, 10.08], [-0.0, 0.02, 12.24], [-6.54, 7.74, 12.2], [-6.54, 9.25, 14.4], [0.0, 4.62, 14.4], [0.0, 0.0, 16.58], [-6.54, 7.71, 16.58], [-6.54, 9.25, 18.76], [0.0, 4.62, 18.76], [-8.72, 6.17, 20.94], [-6.54, 7.71, 20.94], [2.18, 3.08, 23.12], [0.0, 4.62, 23.12], [-4.33, 12.3, 25.31], [-6.56, 7.74, 25.33], [-6.5, 9.24, 27.54], [0.08, 4.67, 27.51], [4.24, 6.19, 29.8], [-6.42, 7.74, 29.81], [-0.01, 6.65, 8.43], [-2.18, 1.73, 7.62], [-2.18, 3.06, 9.95], [-4.36, 4.61, 10.08], [-0.0, 6.19, 12.24], [-2.18, 1.57, 12.2], [-2.18, 3.08, 14.4], [-4.36, 4.62, 14.4], [0.0, 6.17, 16.58], [-2.18, 1.54, 16.58], [-2.18, 3.08, 18.76], [-4.36, 4.62, 18.76], [0.0, 6.17, 20.94], [-2.18, 1.54, 20.94], [-2.18, 3.08, 23.12], [-4.36, 4.62, 23.12], [0.01, 6.19, 25.28], [-2.14, 1.52, 25.26], [-2.14, 3.22, 27.28], [-4.45, 4.52, 27.27], [0.13, 6.2, 29.73], [-2.17, 1.98, 29.58], [-2.17, 9.83, 42.62], [-3.26, 3.66, 42.78], [-0.0, 8.29, 40.1], [-5.45, 5.21, 40.01], [-2.18, 9.84, 37.37], [-3.27, 3.67, 37.37], [0.08, 8.29, 34.7], [-5.56, 5.16, 34.69], [-1.89, 9.77, 31.88], [-3.05, 3.84, 31.92], [2.18, 6.75, 42.62], [-7.62, 6.75, 42.78], [-4.36, 11.37, 40.1], [-1.09, 2.13, 40.01], [2.17, 6.75, 37.37], [-7.63, 6.75, 37.37], [-4.45, 11.33, 34.76], [-0.94, 2.23, 34.55], [2.11, 6.69, 32.15], [-7.64, 6.56, 32.31], [-4.35, 6.75, 42.62], [-1.08, 6.75, 42.78], [-2.18, 5.21, 40.1], [-3.27, 8.29, 40.01], [-4.36, 6.75, 37.37], [-1.1, 6.75, 37.37], [-2.28, 5.2, 34.75], [-3.12, 8.38, 34.7], [-4.34, 6.89, 32.19], [-1.09, 6.48, 32.21], [0.0, 3.66, 42.62], [-5.44, 9.83, 42.78], [-6.54, 8.29, 40.1], [1.09, 5.21, 40.01], [-0.01, 3.67, 37.37], [-5.45, 9.84, 37.37], [-6.45, 8.32, 34.72], [0.93, 5.07, 34.61], [0.22, 3.44, 31.5], [-5.22, 10.03, 31.8]], "relaxed_positions_A": [[-4.37, 6.65, 8.43], [-2.18, 7.9, 7.62], [-2.18, 9.22, 9.95], [-4.36, 10.77, 10.08], [-4.36, 6.19, 12.24], [-2.18, 7.74, 12.2], [-2.18, 9.25, 14.4], [-4.36, 10.79, 14.4], [-4.36, 6.17, 16.58], [-2.18, 7.71, 16.58], [-2.18, 9.25, 18.76], [-4.36, 10.79, 18.76], [-4.36, 6.17, 20.94], [-2.18, 7.71, 20.94], [-2.18, 9.25, 23.12], [-4.36, 10.79, 23.12], [-4.4, 6.19, 25.25], [-2.21, 7.68, 25.3], [-2.27, 9.15, 27.53], [-4.36, 10.82, 27.54], [-4.44, 5.66, 29.64], [-2.31, 7.58, 29.73], [-0.01, 0.49, 8.43], [-6.54, 7.9, 7.62], [-6.54, 9.22, 9.95], [0.0, 4.61, 10.08], [-0.0, 0.02, 12.24], [-6.54, 7.74, 12.2], [-6.54, 9.25, 14.4], [0.0, 4.62, 14.4], [0.0, 0.0, 16.58], [-6.54, 7.71, 16.58], [-6.54, 9.25, 18.76], [0.0, 4.62, 18.76], [-8.72, 6.17, 20.94], [-6.54, 7.71, 20.94], [2.18, 3.08, 23.12], [0.0, 4.62, 23.12], [-4.34, 12.31, 25.32], [-6.56, 7.74, 25.33], [-6.53, 9.24, 27.55], [0.08, 4.73, 27.49], [4.21, 6.14, 29.79], [-6.49, 7.75, 29.84], [-0.01, 6.65, 8.43], [-2.18, 1.73, 7.62], [-2.18, 3.06, 9.95], [-4.36, 4.61, 10.08], [-0.0, 6.19, 12.24], [-2.18, 1.57, 12.2], [-2.18, 3.08, 14.4], [-4.36, 4.62, 14.4], [0.0, 6.17, 16.58], [-2.18, 1.54, 16.58], [-2.18, 3.08, 18.76], [-4.36, 4.62, 18.76], [0.0, 6.17, 20.94], [-2.18, 1.54, 20.94], [-2.18, 3.08, 23.12], [-4.36, 4.62, 23.12], [0.02, 6.2, 25.28], [-2.14, 1.54, 25.27], [-2.12, 3.22, 27.32], [-4.44, 4.51, 27.3], [0.18, 6.19, 29.77], [-2.08, 1.95, 29.61], [-2.15, 9.79, 42.59], [-3.23, 3.63, 42.75], [0.03, 8.25, 40.07], [-5.42, 5.17, 39.98], [-2.16, 9.8, 37.34], [-3.25, 3.63, 37.34], [0.09, 8.28, 34.67], [-5.5, 5.16, 34.7], [-1.92, 9.75, 31.99], [-3.1, 3.8, 31.92], [2.21, 6.71, 42.59], [-7.59, 6.71, 42.75], [-4.33, 11.34, 40.07], [-1.06, 2.09, 39.98], [2.2, 6.72, 37.34], [-7.61, 6.72, 37.34], [-4.41, 11.27, 34.73], [-0.95, 2.14, 34.6], [2.08, 6.68, 32.18], [-7.63, 6.59, 32.29], [-4.33, 6.71, 42.59], [-1.05, 6.71, 42.75], [-2.15, 5.17, 40.07], [-3.24, 8.26, 39.98], [-4.34, 6.72, 37.34], [-1.07, 6.72, 37.34], [-2.23, 5.13, 34.69], [-3.12, 8.29, 34.72], [-4.31, 6.85, 32.21], [-1.1, 6.55, 32.22], [0.03, 3.63, 42.59], [-5.41, 9.79, 42.75], [-6.51, 8.25, 40.07], [1.12, 5.17, 39.98], [0.02, 3.63, 37.34], [-5.43, 9.8, 37.34], [-6.44, 8.31, 34.73], [0.99, 5.1, 34.67], [0.15, 3.55, 31.74], [-5.27, 9.99, 31.74]], "largest_force_eV_per_A": 0.034}, "run_times": ["structure search with the learned potential PET-MAD and D3 (106 atoms): 205 s on 16 vCPUs (AMD EPYC).", "r²SCAN+rVV10 potentials and edges of a bulk crystal in our DFT code (2 atoms): 8 s on 16 vCPUs (AMD EPYC).", "HSE06 band edges of a bulk crystal in our DFT code (2 atoms): 15 s on 16 vCPUs (AMD EPYC).", "r²SCAN+rVV10 relaxation of a slab in our DFT code, 3 runs (40 to 106 atoms): 22 to 182 s each on 16 vCPUs (AMD EPYC, Intel Xeon).", "r²SCAN+rVV10 single point of a slab in our DFT code, 3 runs (40 to 106 atoms): 48 to 468 s each on 16 vCPUs (Intel Xeon)."]}